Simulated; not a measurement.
{"reaction": "Mo(C6H6)(CO)2 + HCl → MoH(C6H6)Cl(CO)2", "what": "Oxidative addition in the gas: the metal inserts into the Cl–H bond of HCl.", "abbreviations": {"C6H6": "benzene, C6H6"}, "about": "One reaction of two uncharged molecules in the gas. The first is a precursor for atomic layer or chemical vapour deposition, a fragment of one or the product of its earlier exchanges, and the other a co-reactant, etchant, by-product or radical that it may meet. Such reactions run where doses overlap, and are only analogues of those on a surface. The reaction was listed by rule, so the same pair may react faster in another way, and its molecules may never have been made. Each is taken as a monomer, though some, such as BH3 and many of Al's, dimerise. Formulas show which atoms are joined, and no multiple bonds.", "method": {"program": "PySCF 2.15.1, in Gaussian basis sets with density fitting. Elements beyond Kr have scalar-relativistic core potentials, and lighter ones no relativity.", "search": "The learned potential OrbMol-v2 searched each molecule's shapes, conformers and spins. It sought the path from random guesses with the bonds half made, and by drawing the free molecules together, and followed each saddle down on both sides. Isomers of one complex are taken to interconvert freely.", "structures": "The lowest few forms of each molecule and the lowest path's saddles were relaxed in ωB97X-D3(BJ), in def2-TZVP with def2-SVP on C and H. So were that path's intermediates, and the reactants' complex and the deepest one where the potential binds them by over 34 kJ/mol, in one whole spin. That functional also gave the harmonic vibrations (by finite differences), the dipoles, the Mayer bond orders and the Hirshfeld charges, whose free atoms are spherical, spin-restricted Hartree–Fock ones.", "energies": "Single points on those structures in def2-TZVPD, with no counterpoise correction. ωB97M-V is the main method, and each molecule has the spin that is lowest in it. Open shells are unrestricted, and so is a singlet saddle, pair's complex or molecule with a partly filled d shell, where ωB97X-D3(BJ) finds that lower. Those states were tested for stability only in that functional, from which the others start. The d⁰ molecules of Cr, Ru and Os were tested too, unless a doubt says otherwise, but are taken as open shells only where all four functionals prefer that by 8 kJ/mol or more, since exact exchange favours it. Other singlet molecules are restricted and untested. r²SCAN has no exact exchange, and usually puts barriers too low. Spin–orbit coupling is left out, but for the levels of free O, OH and halogen atoms, which are from separate first-order PBE0 runs in our DFT code.", "thermal_terms": "Ideal gases at 1 bar, of rigid rotors with unscaled harmonic vibrations, each in one conformer. The entropy of modes under about 100 cm⁻¹ is damped by Grimme's formula. All the methods share these terms.", "rates": "Transition-state theory from the free reactants over each saddle, with Eckart's tunnelling. That is in series with their meeting, as hard spheres 5 Å across, and with the products' parting, by detailed balance with such a meeting (or for a single product, with its falling apart at kT/h). They're forward rates, in the limit of high pressure, with any complex in a steady state. An error of 10 kJ/mol changes one eightfold at 300 °C. The shared entropies' error can be tenfold too, and isn't in the spread."}, "known_errors": ["Against measurements on small molecules, ωB97M-V missed three of our five marks. Its reaction enthalpies are off by 7 kJ/mol on average (8%) in 27 cases with no transition metal, which passed, and by 20 (24%) in 14 with one, which missed. Its 16 rates of abstraction are off threefold on average, which passed. Its 12 other rates are off twentyfold, and their changes between like cases by 106%, which missed. The worst are its only two of transition metals: Ti(NMe2)4 with NH3 is ten million times too slow, for no known reason, and Fe(CO)4 with H2, which changes spin, 20,000 times too fast. Its 20 activation energies are off by 7 kJ/mol (42%), which missed. In that order CCSD(T), which lacks that Ti case, is off by 6%, 16%, elevenfold, eightfold and 21%. Four more cases have no calculated rate. Nearly all the rates are of silanes and germanes, and none is of Mo, W, Ru, Rh or Ir, nor of an exchange between centres, a silylation, an addition to an oxo or a transfer of O.", "In 47 random cases with a rate, most of them small, a separate search from other random starts gave one over ten times higher in 1 (2%), by 300,000 times, and over ten times lower in 2.", "DFT refines only the potential's lowest saddle for a stage, unless that fails. "], "molecules": {"Mo(C6H6)(CO)2": {"spin": "singlet", "charges_e": ["Mo +0.32"], "dipole_D": 3.94, "symmetry_number": 1}, "HCl": {"spin": "singlet", "reacting_bonds": ["Cl–H 1.28 Å, order 0.99"], "charges_e": ["Cl -0.13"], "dipole_D": 1.26, "symmetry_number": 1}, "MoH(C6H6)Cl(CO)2": {"spin": "singlet", "reacting_bonds": ["Mo–Cl 2.46 Å, order 0.91", "Mo–H 1.69 Å, order 0.80"], "charges_e": ["Mo +0.31"], "dipole_D": 6.84, "symmetry_number": 1}}, "the_parted_bond_in_the_product": "Cl–H 3.87 Å, order 0.00", "reaction_enthalpy_at_298_K_kJ_mol": {"ωB97M-V": -161.7, "PW6B95-D3(BJ)": -146.6, "PBE0-D3(BJ)": -147.5, "r²SCAN-D4": -153.3, "range": "15.1 kJ/mol, 10% of their mean size", "signs": "agree"}, "of_which_zero_point_kJ_mol": 8.4, "reaction_entropy_at_298_K_J_mol_K": -141.4, "ωB97M-V_reaction_free_energy_at_1_bar_kJ_mol": {"100 °C": -108.7, "200 °C": -94.3, "300 °C": -79.8, "400 °C": -65.5}, "paths": [{"whole_spin": "singlet", "tries": 88, "path": "The lowest found. A lower one may exist.", "stages": [{"saddle_between": "an intermediate with both the old and the new bonds and the product, by descents in DFT", "imaginary_mode_cm-1": "394i", "enthalpy_over_the_free_reactants_at_298_K_kJ_mol": {"ωB97M-V": -56.7, "PW6B95-D3(BJ)": -59.2, "PBE0-D3(BJ)": -67.0, "r²SCAN-D4": -74.6, "range": "17.9 kJ/mol, 28% of their mean size", "signs": "agree"}, "of_which_zero_point_kJ_mol": -1.8, "entropy_at_298_K_J_mol_K": -134.3, "parting": ["Cl–H 1.49 Å, order 0.55"], "forming": ["Mo–Cl 2.57 Å, order 0.49", "Mo–H 1.86 Å, order 0.32"], "charge_on_the_first_reactants_atoms_e": 0.09, "structure_Å": "Mo 0.00 0.00 0.00; C -0.68 0.73 -2.09; H -0.07 0.77 -3.00; C -0.71 1.85 -1.22; H -0.15 2.76 -1.45; C -1.49 1.78 -0.03; H -1.49 2.62 0.66; C -2.22 0.62 0.29; H -2.82 0.57 1.21; C -2.11 -0.53 -0.55; H -2.63 -1.45 -0.29; C -1.39 -0.45 -1.78; H -1.35 -1.31 -2.45; C 1.83 -0.33 -0.71; O 2.88 -0.54 -1.14; C 0.17 -1.83 0.69; O 0.20 -2.92 1.06; Cl 1.00 1.12 2.09; H 0.05 0.00 1.86"}], "lowest_complexes_found": [{"what": "the reactants' complex", "enthalpy_over_the_free_reactants_at_298_K_kJ_mol": {"ωB97M-V": -55.9, "PW6B95-D3(BJ)": -55.1, "PBE0-D3(BJ)": -59.3, "r²SCAN-D4": -61.3, "range": "6.2 kJ/mol, 11% of their mean size", "signs": "agree"}, "entropy_at_298_K_J_mol_K": -129.0, "parting": ["Cl–H 1.28 Å, order 0.94"], "forming": ["Mo–Cl 2.58 Å, order 0.37", "Mo–H 3.17 Å, order 0.00"], "charge_on_the_first_reactants_atoms_e": -0.18}]}], "rates": {"°C": [100, 200, 300, 400], "log10_rate_constant_cm3_per_molecule_and_s": {"ωB97M-V": [-9.4, -9.4, -9.3, -9.4], "PW6B95-D3(BJ)": [-9.4, -9.4, -9.3, -9.3], "PBE0-D3(BJ)": [-9.4, -9.4, -9.3, -9.3], "r²SCAN-D4": [-9.4, -9.4, -9.3, -9.3], "range": [0.0, 0.0, 0.0, 0.1]}, "ωB97M-V_log10_chance_per_collision": [0.0, 0.0, 0.0, -0.1], "ωB97M-V_limited_at_300_°C_by": "the reactants' meeting, so this is only a ceiling, and the need to line up can make the real rate far lower", "ωB97M-V_tunnelling_factor_at_the_highest_saddle": [1.0, 1.0, 1.0, 1.0]}, "doubts": ["A single product has to lose its energy in collisions, so at a reactor's low pressure the rate can be far lower, or the product may fall apart in another way.", "Some of these results are doubtful; see the notes after them."], "notes_on_the_results": {"doubts": ["In DFT the singlet path stops at an intermediate, and the rest of the way wasn't followed, so a higher saddle may have been missed.", "Its highest saddle lies below the free reactants in electronic energy, where transition-state theory overstates the rate.", "The product's values are for its lowest isomer, whose new ligands are 137° apart. The path may end in a higher isomer that has them side by side, and no way between the two was sought."]}, "run_times": ["search over shapes, conformers and spins, with the learned potential OrbMol-v2, 3 runs (2 to 19 atoms): 10 to 163 s each on 4 vCPUs (AMD EPYC).", "ωB97X-D3(BJ) relaxations and vibrations, and single points in four functionals, in PySCF, 2 runs (17 to 19 atoms): 4,476 to 6,052 s each on 8 vCPUs (AMD EPYC).", "ωB97X-D3(BJ) relaxations and vibrations, and single points in four functionals, in PySCF (2 atoms): 8 s on 4 vCPUs (AMD EPYC).", "search for a reaction's path, with the learned potential OrbMol-v2 (19 atoms): 775 s on 16 vCPUs (AMD EPYC).", "ωB97X-D3(BJ) single points along a path, and a saddle search from its top, in PySCF (19 atoms): 7,860 s on 8 vCPUs (AMD EPYC).", "ωB97X-D3(BJ) relaxation of a complex, its vibrations, and single points in four functionals, in PySCF (19 atoms): 2,297 s on 8 vCPUs (AMD EPYC)."]}